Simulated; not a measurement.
{"material": "P6₃/mmc C(0001) on P2₁/m TiS₃(001)", "family": "metals on semiconductors and insulators", "design": {"substrate": "TiS3", "film": "C P6_3/mmc", "fit": 1}, "method": "One abrupt interface between two stoichiometric slabs in vacuum, at 0 K, with the film strained to the substrate. Indices are on the axes of each space group's standard setting. Each crystal was relaxed beforehand in r²SCAN+rVV10 in VASP. The learned potential PET-MAD ranked its faces and endings, and with D3 chose the arrangement, and but for magnetic metals and some other magnets set the film's thinning and inner displacements and each slab's far face, which DFT holds as they are. r²SCAN+rVV10 in our DFT code (PAW, 480 eV, dipole correction) relaxed up to 6 Å on each side of the interface, and the same atoms of each slab alone, for up to three pairs of endings. The values are those of the pair with the highest work of separation less the cost of its two cuts, which is the potential's less what the bare slabs gain in DFT. Band edges are those of the unstrained bulk crystals in HSE06, plus any spin–orbit shift from r²SCAN in VASP, lined up by the atoms' potentials in each slab's middle, and followed to the interface along any field there.", "check_against_measurements": {"summary": "The barriers were compared with published measurements on 249 pairs, whatever face was measured and with a pair's two barriers related by its measured gap, and were 0.45 eV off for electrons and 0.53 for holes (root mean square), with the largest misses on wide gaps. Their differences between two substrates under one metal beat predicting none, though for electrons only narrowly without the gaps of over 5 eV, but those between two metals on one substrate didn't: they were 0.44 eV off against 0.38, though 70% of those measured at 0.2 eV or more had the right sign. The works were compared with those of 62 pairs, mostly from liquid drops on ceramics or glass and then raised by 28% (the median by which the solid metals' calculated surface energies exceed their liquids' measured surface tensions), and were 0.76 J/m² too high on average, most of all on nitrides, SiC and diamond, and their differences were worse than predicting none (1.04 against 0.54 J/m²). The dipole is unchecked. Where two metals' barriers were calculated to differ by 0.65 eV or more, the measured difference was typically a third of that, so a ranking of metals is the calculation's, and may not hold in real contacts. The 25 electron barriers that were calculated at 0.6 eV or less, with 1.5 eV or more for holes, were 0.5 eV too low on average. About a fifth of the library was added after this comparison: most of its magnets, ordered alloys and semimetals, every crystal of over 24 atoms, and those with Pr, Nd or a noble gas. Eleven electron barriers with those metals, seven of them Cr's, were then 0.77 eV off, or 0.43 without Cr on BN, which was 2.2 eV too low. Three more were stopped unfinished.", "properties": {"electron barrier": {"bar": "missed, with an error in a change of substrate of 0.63 eV, against a bar of 0.40 and 1.31 for predicting no change", "least_change_taken_as_resolved": "0.65 eV"}, "hole barrier": {"bar": "missed, with an error in a change of substrate of 0.80 eV, against a bar of 0.40 and 1.71 for predicting no change", "least_change_taken_as_resolved": "0.8 eV"}}, "failed": {"a barrier's change between two metals on one substrate": "an error of 0.44 eV, against a bar of 0.40 and 0.38 for predicting no change", "work of separation": "an error in a change of 1.04 J/m², against a bar of 0.45 and 0.54 for predicting no change"}}, "known_limit": "Against measurements of liquid metals on crystals with a gap, this method's works of separation did worse than predicting no change. They are those of ideal, clean faces, and can be many times the measured ones, above all on diamond, SiC and nitrides.", "warnings": ["Nothing tests how far the two crystals would react in time, or whether this interface could be grown. Other faces, endings or oxygen contents can give very different values."], "caution": "Some of these results are doubtful; see the notes after them.", "substrate": {"formula": "TiS3", "space_group": "P2_1/m", "lattice_lengths_A": [4.988, 3.403, 8.81], "face": "(001)", "cells_in_the_ending": 1, "outer_planes_before_relaxing": "S₂, Ti at 1.5 Å, S at 2.4 Å", "on_the_relaxed_bare_face": "each element's outermost atom lies at a depth of 0.0 Å for S and 1.5 Å for Ti", "hse06_gap_eV": 1.09, "r2scan_rvv10_gap_without_spin_orbit_coupling_eV": 0.49, "spin_orbit_coupling_included": false, "bare_ionisation_energy_eV": 5.85, "bare_electron_affinity_eV": 4.76}, "film": {"formula": "C", "space_group": "P6_3/mmc", "lattice_lengths_A": [2.456, 2.456, 6.64], "face": "(0001)", "cells_in_the_ending": 1, "outer_planes_before_relaxing": "C₂, C₂ at 3.3 Å", "note": "The lattice lengths are the unstrained crystal's, and the bare levels the strained film's.", "bare_work_function_eV": 4.37}, "fit": "16 cells of C(0001) on 5 of TiS₃(001), with [11-20] along [100], in 84.9 Å² and 248 atoms; the film is strained by +1.6% and +0.0% in the plane and +0.3% along its normal", "values": {"electron_barrier_eV": 0.34, "hole_barrier_eV": 0.75, "work_of_separation_J_per_m2": 0.34, "shortest_distance_across_A": 3.43, "interface_dipole_eV": -0.73}, "standard_errors": {"electron_barrier_eV": 0.21, "hole_barrier_eV": 0.21, "interface_dipole_eV": 0.21}, "definitions": {"electron_barrier_eV": "The substrate's conduction edge less the Fermi level.", "hole_barrier_eV": "The Fermi level less the substrate's valence edge.", "work_of_separation_J_per_m2": "The energy to part the interface into two relaxed slabs, with the film still strained.", "shortest_distance_across_A": "The shortest distance between an atom of the substrate and one of the film.", "interface_dipole_eV": "How far joining raises the film's levels against the substrate's, from where a common vacuum level puts them.", "standard_errors": "Rough allowances for tied endings, a field in a slab, charge in r²SCAN's bands or a semimetal's gap on the k-mesh. They aren't statistical, and leave out the method's own error."}, "search": ["the learned potential PET-MAD, with D3's dispersion, relaxed 32 placings, and has a work of separation of 0.31 J/m² for this one", "TiS₃ ends, before relaxing and in one cell of its face, in S₂, Ti at 1.5 Å, S at 2.4 Å", "C ends, before relaxing and in one cell of its face, in C₂, C₂ at 3.3 Å"], "other_endings": [], "bonding": "shortest distance across 3.43 Å (C–S, the film's atom first); contacts within 1.17 times their covalent radii and 0.7 Å of both atoms' shortest: none", "structure": {"cell_A": [[0.0, 4.988, 0.0], [-17.014, 0.0, 0.0], [0.0, 0.0, 50.4]], "symbols": "S S Ti S S Ti S S S S Ti S S Ti S S S S Ti S S Ti S S S S Ti S S Ti S S S S Ti S S Ti S S S S Ti S S Ti S S S S Ti S S Ti S S S S Ti S S Ti S S S S Ti S S Ti S S S S Ti S S Ti S S S S Ti S S Ti S S S S Ti S S Ti S S S S Ti S S Ti S S S S Ti S S Ti S S S S Ti S S Ti S S C C C C C C C C C C C C C C C C C C C C C C C C C C C C C C C C C C C C C C C C C C C C C C C C C C C C C C C C C C C C C C C C C C C C C C C C C C C C C C C C C C C C C C C C C C C C C C C C C C C C C C C C C C C C C C C C C C C C C C C C C C C C C C C C", "substrate_atoms": 120, "positions_from_the_learned_potential_A": [[-12.76, 4.88, 6.72], [-12.77, 1.92, 6.72], [-11.06, 0.9, 8.22], [-11.06, 3.4, 9.12], [-12.76, 0.9, 9.98], [-12.76, 3.39, 10.87], [-11.06, 2.37, 12.36], [-11.06, 4.4, 12.39], [-12.76, 1.03, 15.43], [-12.76, 3.06, 15.45], [-11.06, 2.03, 16.94], [-11.06, 4.53, 17.84], [-12.76, 2.03, 18.71], [-12.76, 4.53, 19.61], [-11.06, 3.51, 21.1], [-11.06, 0.55, 21.13], [-12.76, 2.17, 24.16], [-12.76, 4.2, 24.19], [-11.06, 3.17, 25.68], [-11.05, 0.68, 26.57], [-12.76, 3.16, 27.44], [-12.76, 0.67, 28.32], [-11.06, 4.64, 29.81], [-11.06, 1.68, 29.82], [-9.35, 4.88, 6.72], [-9.36, 1.92, 6.72], [-7.66, 0.9, 8.22], [-7.66, 3.4, 9.12], [-9.36, 0.9, 9.98], [-9.36, 3.39, 10.87], [-7.66, 2.37, 12.36], [-7.66, 4.4, 12.39], [-9.36, 1.03, 15.43], [-9.36, 3.06, 15.45], [-7.66, 2.03, 16.94], [-7.66, 4.53, 17.84], [-9.36, 2.03, 18.71], [-9.36, 4.53, 19.61], [-7.66, 3.51, 21.1], [-7.66, 0.55, 21.13], [-9.36, 2.17, 24.16], [-9.36, 4.2, 24.19], [-7.66, 3.17, 25.68], [-7.65, 0.68, 26.57], [-9.36, 3.17, 27.44], [-9.36, 0.68, 28.33], [-7.66, 4.66, 29.84], [-7.66, 1.7, 29.81], [-5.95, 4.88, 6.72], [-5.96, 1.92, 6.72], [-4.25, 0.9, 8.22], [-4.25, 3.4, 9.12], [-5.95, 0.9, 9.98], [-5.96, 3.39, 10.87], [-4.25, 2.37, 12.36], [-4.25, 4.4, 12.39], [-5.96, 1.03, 15.43], [-5.96, 3.06, 15.45], [-4.25, 2.03, 16.94], [-4.25, 4.53, 17.84], [-5.96, 2.03, 18.71], [-5.96, 4.53, 19.61], [-4.25, 3.51, 21.1], [-4.25, 0.55, 21.13], [-5.96, 2.17, 24.16], [-5.96, 4.2, 24.19], [-4.25, 3.17, 25.68], [-4.25, 0.68, 26.57], [-5.95, 3.17, 27.44], [-5.95, 0.68, 28.33], [-4.24, 4.66, 29.83], [-4.25, 1.7, 29.81], [-2.55, 4.88, 6.72], [-2.56, 1.92, 6.72], [-0.85, 0.9, 8.22], [-0.85, 3.4, 9.12], [-2.55, 0.9, 9.98], [-2.55, 3.39, 10.87], [-0.85, 2.37, 12.36], [-0.85, 4.4, 12.39], [-2.55, 1.03, 15.43], [-2.55, 3.06, 15.45], [-0.85, 2.03, 16.94], [-0.85, 4.53, 17.84], [-2.55, 2.03, 18.71], [-2.55, 4.53, 19.61], [-0.85, 3.51, 21.1], [-0.85, 0.55, 21.13], [-2.55, 2.17, 24.16], [-2.55, 4.2, 24.19], [-0.85, 3.17, 25.68], [-0.85, 0.68, 26.57], [-2.55, 3.17, 27.44], [-2.55, 0.68, 28.32], [-0.84, 4.63, 29.8], [-0.86, 1.67, 29.82], [-16.16, 4.88, 6.72], [-16.17, 1.92, 6.72], [-14.46, 0.9, 8.22], [-14.46, 3.4, 9.12], [-16.16, 0.9, 9.98], [-16.16, 3.39, 10.87], [-14.46, 2.37, 12.36], [-14.46, 4.4, 12.39], [-16.16, 1.03, 15.43], [-16.16, 3.06, 15.45], [-14.46, 2.03, 16.94], [-14.46, 4.53, 17.84], [-16.16, 2.03, 18.71], [-16.16, 4.53, 19.61], [-14.46, 3.51, 21.1], [-14.46, 0.55, 21.13], [-16.16, 2.17, 24.16], [-16.16, 4.2, 24.19], [-14.46, 3.17, 25.68], [-14.46, 0.67, 26.57], [-16.16, 3.16, 27.44], [-16.16, 0.67, 28.32], [-14.46, 4.62, 29.8], [-14.46, 1.66, 29.84], [-11.46, 3.53, 43.68], [-10.04, 3.53, 43.68], [-11.45, 3.54, 40.18], [-10.74, 4.79, 40.18], [-11.47, 3.57, 36.7], [-10.05, 3.56, 36.7], [-11.52, 3.59, 33.19], [-10.81, 4.84, 33.19], [-9.33, 2.29, 43.68], [-7.91, 2.29, 43.68], [-9.32, 2.3, 40.18], [-8.62, 3.54, 40.18], [-9.34, 2.32, 36.7], [-7.92, 2.32, 36.7], [-9.39, 2.34, 33.19], [-8.68, 3.59, 33.19], [-11.46, 1.04, 43.68], [-10.04, 1.04, 43.68], [-11.45, 1.05, 40.18], [-10.74, 2.3, 40.18], [-11.47, 1.07, 36.7], [-10.05, 1.07, 36.7], [-11.52, 1.1, 33.19], [-10.81, 2.34, 33.19], [-9.33, 4.78, 43.68], [-7.91, 4.78, 43.68], [-9.32, 4.79, 40.18], [-8.62, 1.05, 40.18], [-9.35, 4.81, 36.7], [-7.92, 4.81, 36.7], [-9.39, 4.84, 33.19], [-8.68, 1.1, 33.19], [-7.2, 3.53, 43.68], [-5.78, 3.53, 43.68], [-7.2, 3.54, 40.18], [-6.49, 4.79, 40.18], [-7.22, 3.56, 36.7], [-5.8, 3.57, 36.7], [-7.26, 3.59, 33.19], [-6.56, 4.84, 33.2], [-5.08, 2.29, 43.68], [-3.66, 2.29, 43.68], [-5.07, 2.3, 40.18], [-4.36, 3.54, 40.18], [-5.09, 2.32, 36.69], [-3.67, 2.32, 36.69], [-5.14, 2.34, 33.2], [-4.43, 3.59, 33.2], [-7.2, 1.04, 43.68], [-5.78, 1.04, 43.68], [-7.2, 1.05, 40.18], [-6.49, 2.3, 40.18], [-7.22, 1.08, 36.7], [-5.8, 1.07, 36.69], [-7.26, 1.1, 33.2], [-6.56, 2.34, 33.2], [-5.08, 4.78, 43.68], [-3.66, 4.78, 43.68], [-5.07, 4.79, 40.18], [-4.36, 1.05, 40.18], [-5.09, 4.82, 36.69], [-3.67, 4.81, 36.7], [-5.14, 4.83, 33.2], [-4.44, 1.09, 33.2], [-2.95, 3.53, 43.68], [-1.53, 3.53, 43.68], [-2.94, 3.54, 40.18], [-2.24, 4.79, 40.18], [-2.96, 3.57, 36.7], [-1.54, 3.57, 36.7], [-3.01, 3.59, 33.19], [-2.31, 4.84, 33.19], [-0.82, 2.29, 43.68], [-16.42, 2.29, 43.68], [-0.82, 2.3, 40.18], [-0.11, 3.54, 40.18], [-0.84, 2.32, 36.7], [-16.43, 2.32, 36.7], [-0.89, 2.35, 33.2], [-0.18, 3.59, 33.2], [-2.95, 1.04, 43.68], [-1.53, 1.04, 43.68], [-2.94, 1.05, 40.18], [-2.24, 2.3, 40.18], [-2.96, 1.07, 36.7], [-1.54, 1.07, 36.7], [-3.02, 1.1, 33.19], [-2.3, 2.35, 33.2], [-0.82, 4.78, 43.68], [-16.42, 4.78, 43.68], [-0.82, 4.79, 40.18], [-0.11, 1.05, 40.18], [-0.84, 4.81, 36.7], [-16.43, 4.81, 36.7], [-0.89, 4.84, 33.2], [-0.18, 1.1, 33.2], [-15.71, 3.53, 43.68], [-14.29, 3.53, 43.68], [-15.7, 3.54, 40.18], [-15.0, 4.79, 40.18], [-15.72, 3.57, 36.69], [-14.3, 3.56, 36.7], [-15.78, 3.59, 33.19], [-15.07, 4.84, 33.19], [-13.58, 2.29, 43.68], [-12.16, 2.29, 43.68], [-13.58, 2.3, 40.18], [-12.87, 3.54, 40.18], [-13.6, 2.32, 36.7], [-12.18, 2.32, 36.7], [-13.65, 2.34, 33.18], [-12.94, 3.59, 33.19], [-15.71, 1.04, 43.68], [-14.29, 1.04, 43.68], [-15.7, 1.05, 40.18], [-15.0, 2.3, 40.18], [-15.72, 1.07, 36.7], [-14.3, 1.07, 36.7], [-15.77, 1.1, 33.19], [-15.07, 2.35, 33.19], [-13.58, 4.78, 43.68], [-12.16, 4.78, 43.68], [-13.58, 4.79, 40.18], [-12.87, 1.05, 40.18], [-13.6, 4.81, 36.7], [-12.18, 4.81, 36.7], [-13.65, 4.84, 33.19], [-12.94, 1.1, 33.19]], "relaxed_positions_A": [[-12.76, 4.88, 6.72], [-12.77, 1.92, 6.72], [-11.06, 0.9, 8.22], [-11.06, 3.4, 9.12], [-12.76, 0.9, 9.98], [-12.76, 3.39, 10.87], [-11.06, 2.37, 12.36], [-11.06, 4.4, 12.39], [-12.76, 1.03, 15.43], [-12.76, 3.06, 15.45], [-11.06, 2.03, 16.94], [-11.06, 4.53, 17.84], [-12.76, 2.03, 18.71], [-12.76, 4.53, 19.61], [-11.06, 3.51, 21.1], [-11.06, 0.55, 21.13], [-12.76, 2.17, 24.16], [-12.76, 4.2, 24.19], [-11.06, 3.17, 25.68], [-11.06, 0.68, 26.57], [-12.76, 3.17, 27.45], [-12.76, 0.67, 28.34], [-11.06, 4.64, 29.84], [-11.06, 1.69, 29.85], [-9.35, 4.88, 6.72], [-9.36, 1.92, 6.72], [-7.66, 0.9, 8.22], [-7.66, 3.4, 9.12], [-9.36, 0.9, 9.98], [-9.36, 3.39, 10.87], [-7.66, 2.37, 12.36], [-7.66, 4.4, 12.39], [-9.36, 1.03, 15.43], [-9.36, 3.06, 15.45], [-7.66, 2.03, 16.94], [-7.66, 4.53, 17.84], [-9.36, 2.03, 18.71], [-9.36, 4.53, 19.61], [-7.66, 3.51, 21.1], [-7.66, 0.55, 21.13], [-9.36, 2.17, 24.16], [-9.36, 4.2, 24.19], [-7.66, 3.17, 25.68], [-7.66, 0.68, 26.58], [-9.36, 3.17, 27.45], [-9.36, 0.68, 28.34], [-7.66, 4.66, 29.86], [-7.66, 1.71, 29.84], [-5.95, 4.88, 6.72], [-5.96, 1.92, 6.72], [-4.25, 0.9, 8.22], [-4.25, 3.4, 9.12], [-5.95, 0.9, 9.98], [-5.96, 3.39, 10.87], [-4.25, 2.37, 12.36], [-4.25, 4.4, 12.39], [-5.96, 1.03, 15.43], [-5.96, 3.06, 15.45], [-4.25, 2.03, 16.94], [-4.25, 4.53, 17.84], [-5.96, 2.03, 18.71], [-5.96, 4.53, 19.61], [-4.25, 3.51, 21.1], [-4.25, 0.55, 21.13], [-5.96, 2.17, 24.16], [-5.96, 4.2, 24.19], [-4.25, 3.17, 25.68], [-4.25, 0.68, 26.58], [-5.95, 3.17, 27.45], [-5.95, 0.68, 28.35], [-4.25, 4.66, 29.85], [-4.25, 1.71, 29.84], [-2.55, 4.88, 6.72], [-2.56, 1.92, 6.72], [-0.85, 0.9, 8.22], [-0.85, 3.4, 9.12], [-2.55, 0.9, 9.98], [-2.55, 3.39, 10.87], [-0.85, 2.37, 12.36], [-0.85, 4.4, 12.39], [-2.55, 1.03, 15.43], [-2.55, 3.06, 15.45], [-0.85, 2.03, 16.94], [-0.85, 4.53, 17.84], [-2.55, 2.03, 18.71], [-2.55, 4.53, 19.61], [-0.85, 3.51, 21.1], [-0.85, 0.55, 21.13], [-2.55, 2.17, 24.16], [-2.55, 4.2, 24.19], [-0.85, 3.17, 25.68], [-0.85, 0.68, 26.57], [-2.55, 3.17, 27.45], [-2.55, 0.68, 28.34], [-0.85, 4.64, 29.84], [-0.85, 1.69, 29.85], [-16.16, 4.88, 6.72], [-16.17, 1.92, 6.72], [-14.46, 0.9, 8.22], [-14.46, 3.4, 9.12], [-16.16, 0.9, 9.98], [-16.16, 3.39, 10.87], [-14.46, 2.37, 12.36], [-14.46, 4.4, 12.39], [-16.16, 1.03, 15.43], [-16.16, 3.06, 15.45], [-14.46, 2.03, 16.94], [-14.46, 4.53, 17.84], [-16.16, 2.03, 18.71], [-16.16, 4.53, 19.61], [-14.46, 3.51, 21.1], [-14.46, 0.55, 21.13], [-16.16, 2.17, 24.16], [-16.16, 4.2, 24.19], [-14.46, 3.17, 25.68], [-14.46, 0.68, 26.57], [-16.16, 3.17, 27.45], [-16.16, 0.67, 28.34], [-14.46, 4.63, 29.83], [-14.46, 1.68, 29.85], [-11.54, 3.56, 43.5], [-10.12, 3.56, 43.5], [-11.54, 3.57, 39.99], [-10.83, 4.82, 39.99], [-11.44, 3.57, 36.63], [-10.02, 3.57, 36.63], [-11.53, 3.6, 33.26], [-10.82, 4.85, 33.27], [-9.42, 2.31, 43.5], [-8.0, 2.31, 43.5], [-9.41, 2.32, 39.99], [-8.7, 3.57, 39.99], [-9.31, 2.33, 36.63], [-7.89, 2.33, 36.63], [-9.4, 2.35, 33.26], [-8.7, 3.6, 33.25], [-11.54, 1.07, 43.5], [-10.12, 1.07, 43.5], [-11.54, 1.08, 39.99], [-10.83, 2.32, 39.99], [-11.44, 1.08, 36.63], [-10.02, 1.08, 36.63], [-11.53, 1.11, 33.27], [-10.82, 2.35, 33.27], [-9.42, 4.81, 43.5], [-8.0, 4.81, 43.5], [-9.41, 4.82, 39.99], [-8.7, 1.08, 39.99], [-9.31, 4.82, 36.63], [-7.89, 4.82, 36.63], [-9.4, 4.84, 33.26], [-8.7, 1.1, 33.26], [-7.29, 3.56, 43.5], [-5.87, 3.56, 43.5], [-7.28, 3.57, 39.99], [-6.58, 4.82, 39.99], [-7.18, 3.57, 36.63], [-5.76, 3.57, 36.63], [-7.28, 3.6, 33.26], [-6.57, 4.85, 33.26], [-5.16, 2.31, 43.5], [-3.74, 2.31, 43.5], [-5.16, 2.32, 39.99], [-4.45, 3.57, 39.99], [-5.06, 2.33, 36.63], [-3.64, 2.33, 36.63], [-5.15, 2.35, 33.26], [-4.44, 3.59, 33.26], [-7.29, 1.07, 43.5], [-5.87, 1.07, 43.5], [-7.28, 1.08, 39.99], [-6.58, 2.32, 39.99], [-7.18, 1.08, 36.63], [-5.76, 1.08, 36.63], [-7.28, 1.1, 33.26], [-6.57, 2.35, 33.26], [-5.16, 4.81, 43.5], [-3.74, 4.81, 43.5], [-5.16, 4.82, 39.99], [-4.45, 1.08, 39.99], [-5.06, 4.82, 36.63], [-3.64, 4.82, 36.63], [-5.15, 4.84, 33.26], [-4.44, 1.1, 33.26], [-3.04, 3.56, 43.5], [-1.62, 3.56, 43.5], [-3.03, 3.57, 39.99], [-2.32, 4.82, 39.99], [-2.93, 3.57, 36.63], [-1.51, 3.57, 36.63], [-3.02, 3.6, 33.25], [-2.32, 4.84, 33.26], [-0.91, 2.31, 43.5], [-16.5, 2.31, 43.5], [-0.9, 2.32, 39.99], [-0.2, 3.57, 39.99], [-0.8, 2.33, 36.63], [-16.4, 2.33, 36.63], [-0.89, 2.35, 33.27], [-0.19, 3.6, 33.27], [-3.04, 1.07, 43.5], [-1.62, 1.07, 43.5], [-3.03, 1.08, 39.99], [-2.32, 2.32, 39.99], [-2.93, 1.08, 36.63], [-1.51, 1.08, 36.63], [-3.02, 1.1, 33.26], [-2.32, 2.35, 33.26], [-0.91, 4.81, 43.5], [-16.5, 4.81, 43.5], [-0.9, 4.82, 39.99], [-0.2, 1.08, 39.99], [-0.8, 4.82, 36.63], [-16.4, 4.82, 36.63], [-0.9, 4.84, 33.27], [-0.19, 1.1, 33.27], [-15.8, 3.56, 43.5], [-14.38, 3.56, 43.5], [-15.79, 3.57, 39.99], [-15.08, 4.82, 39.99], [-15.69, 3.57, 36.63], [-14.27, 3.57, 36.63], [-15.78, 3.6, 33.26], [-15.08, 4.84, 33.27], [-13.67, 2.31, 43.5], [-12.25, 2.31, 43.5], [-13.66, 2.32, 39.99], [-12.96, 3.57, 39.99], [-13.57, 2.33, 36.63], [-12.15, 2.33, 36.63], [-13.66, 2.35, 33.26], [-12.95, 3.6, 33.26], [-15.8, 1.07, 43.5], [-14.38, 1.07, 43.5], [-15.79, 1.08, 39.99], [-15.08, 2.32, 39.99], [-15.69, 1.08, 36.63], [-14.27, 1.08, 36.63], [-15.78, 1.1, 33.26], [-15.08, 2.35, 33.26], [-13.67, 4.81, 43.5], [-12.25, 4.81, 43.5], [-13.66, 4.82, 39.99], [-12.96, 1.08, 39.99], [-13.56, 4.82, 36.63], [-12.14, 4.82, 36.63], [-13.66, 4.85, 33.26], [-12.95, 1.11, 33.26]], "largest_force_eV_per_A": 0.155}, "notes_on_the_results": {"warnings": ["The Fermi level has reached r²SCAN's own conduction band, whose carriers hold it back, so the barriers are less sure. The edges are read just behind the relaxed atoms.", "C has few states at its Fermi level, which its faces, strain or doping can therefore move, and it's calculated without spin–orbit coupling. On this k-mesh its slab shows a gap of 0.42 eV, within which that level is unsure, and the standard errors allow half of it."]}, "run_times": ["structure search with the learned potential PET-MAD and D3 (248 atoms): 918 s on 16 vCPUs (AMD EPYC).", "r²SCAN+rVV10 potentials and edges of a bulk crystal in our DFT code (8 atoms): 4 s on 16 vCPUs (AMD EPYC).", "HSE06 band edges of a bulk crystal in our DFT code (8 atoms): 6 s on 16 vCPUs (AMD EPYC).", "r²SCAN+rVV10 relaxation of a slab in our DFT code, 3 runs (120 to 248 atoms): 136 to 1,938 s each on 16 vCPUs (Intel Xeon).", "r²SCAN+rVV10 single point of a slab in our DFT code, 2 runs (120 to 248 atoms): 198 to 592 s each on 60 vCPUs (Intel Xeon).", "r²SCAN+rVV10 single point of a slab in our DFT code (128 atoms): 113 s on 16 vCPUs (Intel Xeon)."]}